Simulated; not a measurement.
{"material": "I4/mmm Gd₂BiO₂(001) on P2₁/m ZrSe₃(001)", "family": "metals on semiconductors and insulators", "design": {"substrate": "ZrSe3", "film": "Gd2BiO2", "fit": 1}, "method": "One abrupt interface between two stoichiometric slabs in vacuum, at 0 K, with the film strained to the substrate. Indices are on the axes of each space group's standard setting. Each crystal was relaxed beforehand in r²SCAN+rVV10 in VASP. The learned potential PET-MAD ranked its faces and endings, and with D3 chose the arrangement, and but for magnetic metals and some other magnets set the film's thinning and inner displacements and each slab's far face, which DFT holds as they are. r²SCAN+rVV10 in our DFT code (PAW, 480 eV, dipole correction) relaxed up to 6 Å on each side of the interface, and the same atoms of each slab alone, for up to three pairs of endings. The values are those of the pair with the highest work of separation less the cost of its two cuts, which is the potential's less what the bare slabs gain in DFT. Band edges are those of the unstrained bulk crystals in HSE06, plus any spin–orbit shift from r²SCAN in VASP, lined up by the atoms' potentials in each slab's middle, and followed to the interface along any field there.", "check_against_measurements": {"summary": "The barriers were compared with published measurements on 249 pairs, whatever face was measured and with a pair's two barriers related by its measured gap, and were 0.45 eV off for electrons and 0.53 for holes (root mean square), with the largest misses on wide gaps. Their differences between two substrates under one metal beat predicting none, though for electrons only narrowly without the gaps of over 5 eV, but those between two metals on one substrate didn't: they were 0.44 eV off against 0.38, though 70% of those measured at 0.2 eV or more had the right sign. The works were compared with those of 62 pairs, mostly from liquid drops on ceramics or glass and then raised by 28% (the median by which the solid metals' calculated surface energies exceed their liquids' measured surface tensions), and were 0.76 J/m² too high on average, most of all on nitrides, SiC and diamond, and their differences were worse than predicting none (1.04 against 0.54 J/m²). The dipole is unchecked. Where two metals' barriers were calculated to differ by 0.65 eV or more, the measured difference was typically a third of that, so a ranking of metals is the calculation's, and may not hold in real contacts. The 25 electron barriers that were calculated at 0.6 eV or less, with 1.5 eV or more for holes, were 0.5 eV too low on average. About a fifth of the library was added after this comparison: most of its magnets, ordered alloys and semimetals, every crystal of over 24 atoms, and those with Pr, Nd or a noble gas. Eleven electron barriers with those metals, seven of them Cr's, were then 0.77 eV off, or 0.43 without Cr on BN, which was 2.2 eV too low. Three more were stopped unfinished.", "properties": {"electron barrier": {"bar": "missed, with an error in a change of substrate of 0.63 eV, against a bar of 0.40 and 1.31 for predicting no change", "least_change_taken_as_resolved": "0.65 eV"}, "hole barrier": {"bar": "missed, with an error in a change of substrate of 0.80 eV, against a bar of 0.40 and 1.71 for predicting no change", "least_change_taken_as_resolved": "0.8 eV"}}, "failed": {"a barrier's change between two metals on one substrate": "an error of 0.44 eV, against a bar of 0.40 and 0.38 for predicting no change", "work of separation": "an error in a change of 1.04 J/m², against a bar of 0.45 and 0.54 for predicting no change"}}, "known_limit": "Against measurements of liquid metals on crystals with a gap, this method's works of separation did worse than predicting no change. They are those of ideal, clean faces, and can be many times the measured ones, above all on diamond, SiC and nitrides. Where our DFT code holds a lanthanide's 4f shell in the core, it uses pslibrary's PAW files with an added f projector. That projector was set by agreement with VASP, so a repeat in VASP isn't wholly independent.", "warnings": ["The 4f electrons of Gd are held in the core, as for a trivalent atom, by pslibrary's PAW files with an added f projector that was set by agreement with VASP.", "Nothing tests how far the two crystals would react in time, or whether this interface could be grown. Other faces, endings or oxygen contents can give very different values."], "caution": "Some of these results are doubtful; see the notes after them.", "substrate": {"formula": "ZrSe3", "space_group": "P2_1/m", "lattice_lengths_A": [5.418, 3.761, 9.544], "face": "(001)", "cells_in_the_ending": 1, "outer_planes_before_relaxing": "Se₂, Zr at 1.7 Å, Se at 2.6 Å", "on_the_relaxed_bare_face": "each element's outermost atom lies at a depth of 0.0 Å for Se and 1.6 Å for Zr", "hse06_gap_eV": 0.95, "r2scan_rvv10_gap_without_spin_orbit_coupling_eV": 0.56, "spin_orbit_coupling_included": true, "bare_ionisation_energy_eV": 5.71, "bare_electron_affinity_eV": 4.76}, "film": {"formula": "Gd2BiO2", "space_group": "I4/mmm", "lattice_lengths_A": [3.882, 3.882, 13.511], "face": "(001)", "cells_in_the_ending": 1, "outer_planes_before_relaxing": "Gd, O₂ at 1.1 Å, Gd at 2.3 Å", "on_the_relaxed_bare_face": "each element's outermost atom lies at a depth of 0.0 Å for Gd, 1.0 Å for O and 4.3 Å for Bi", "note": "The lattice lengths are the unstrained crystal's, and the bare levels the strained film's.", "bare_work_function_eV": 3.92}, "fit": "4 cells of Gd₂BiO₂(001) on 3 of ZrSe₃(001), with [1-10] along [100], in 61.1 Å² and 112 atoms; the film is strained by +2.8% and −1.3% in the plane and −0.2% along its normal", "values": {"electron_barrier_eV": 0.01, "hole_barrier_eV": 0.93, "work_of_separation_J_per_m2": 2.47, "shortest_distance_across_A": 2.88, "interface_dipole_eV": -0.86}, "standard_errors": {"electron_barrier_eV": 0.2, "hole_barrier_eV": 0.2, "interface_dipole_eV": 0.2}, "definitions": {"electron_barrier_eV": "The substrate's conduction edge less the Fermi level.", "hole_barrier_eV": "The Fermi level less the substrate's valence edge.", "work_of_separation_J_per_m2": "The energy to part the interface into two relaxed slabs, with the film still strained.", "shortest_distance_across_A": "The shortest distance between an atom of the substrate and one of the film.", "interface_dipole_eV": "How far joining raises the film's levels against the substrate's, from where a common vacuum level puts them.", "standard_errors": "Rough allowances for tied endings, a field in a slab, charge in r²SCAN's bands or a semimetal's gap on the k-mesh. They aren't statistical, and leave out the method's own error."}, "search": ["the learned potential PET-MAD, with D3's dispersion, relaxed 32 placings of 2 pairs of endings, and has a work of separation of 2.62 J/m² for this one", "ZrSe₃ ends, before relaxing and in one cell of its face, in Se₂, Zr at 1.7 Å, Se at 2.6 Å", "Gd₂BiO₂ ends, before relaxing and in one cell of its face, in Gd, O₂ at 1.1 Å, Gd at 2.3 Å", "the potential has no spin, and was given Y in place of Gd"], "other_endings": [], "bonding": "shortest distance across 2.88 Å (Gd–Se, the film's atom first); contacts within 1.17 times their covalent radii and 0.7 Å of both atoms' shortest: Gd–Se 16.4 per nm² at 2.88–3.26 Å, Gd–Zr 1.6 per nm² at 3.89 Å", "structure": {"cell_A": [[0.0, 5.418, 0.0], [-11.283, 0.0, 0.0], [0.0, 0.0, 51.84]], "symbols": "Se Se Zr Se Se Zr Se Se Se Se Zr Se Se Zr Se Se Se Se Zr Se Se Zr Se Se Se Se Zr Se Se Zr Se Se Se Se Zr Se Se Zr Se Se Se Se Zr Se Se Zr Se Se Se Se Zr Se Se Zr Se Se Se Se Zr Se Se Zr Se Se Se Se Zr Se Se Zr Se Se Bi Gd O O Gd Bi Gd O O Gd Bi Gd O O Gd Bi Gd O O Gd Bi Gd O O Gd Bi Gd O O Gd Bi Gd O O Gd Bi Gd O O Gd", "substrate_atoms": 72, "positions_from_the_learned_potential_A": [[-6.58, 5.23, 6.59], [-6.59, 2.16, 6.61], [-4.7, 0.98, 8.23], [-4.7, 3.69, 9.22], [-6.58, 0.98, 10.22], [-6.58, 3.69, 11.2], [-4.7, 2.49, 12.81], [-4.7, 4.84, 12.86], [-6.58, 1.06, 16.04], [-6.58, 3.41, 16.1], [-4.7, 2.21, 17.71], [-4.7, 4.92, 18.68], [-6.58, 2.21, 19.69], [-6.58, 4.92, 20.67], [-4.7, 3.72, 22.27], [-4.7, 0.66, 22.33], [-6.58, 2.29, 25.51], [-6.58, 4.64, 25.57], [-4.7, 3.45, 27.17], [-4.7, 0.74, 28.21], [-6.59, 3.44, 29.15], [-6.58, 0.74, 30.17], [-4.7, 4.79, 31.72], [-4.7, 2.1, 31.72], [-2.82, 5.23, 6.59], [-2.83, 2.16, 6.61], [-0.94, 0.98, 8.23], [-0.94, 3.69, 9.22], [-2.82, 0.98, 10.22], [-2.82, 3.69, 11.2], [-0.94, 2.49, 12.81], [-0.94, 4.84, 12.86], [-2.82, 1.06, 16.04], [-2.82, 3.41, 16.1], [-0.94, 2.21, 17.71], [-0.94, 4.92, 18.68], [-2.82, 2.21, 19.69], [-2.82, 4.92, 20.67], [-0.94, 3.72, 22.27], [-0.94, 0.66, 22.33], [-2.82, 2.29, 25.51], [-2.82, 4.64, 25.57], [-0.94, 3.45, 27.17], [-0.94, 0.74, 28.2], [-2.81, 3.44, 29.15], [-2.82, 0.74, 30.17], [-0.9, 4.82, 31.75], [-0.91, 2.07, 31.76], [-10.34, 5.23, 6.59], [-10.35, 2.16, 6.61], [-8.47, 0.98, 8.23], [-8.46, 3.69, 9.22], [-10.34, 0.98, 10.22], [-10.34, 3.69, 11.2], [-8.46, 2.49, 12.81], [-8.46, 4.84, 12.86], [-10.34, 1.06, 16.04], [-10.34, 3.41, 16.1], [-8.46, 2.21, 17.71], [-8.46, 4.92, 18.68], [-10.34, 2.21, 19.69], [-10.34, 4.92, 20.67], [-8.46, 3.72, 22.27], [-8.46, 0.66, 22.33], [-10.34, 2.29, 25.51], [-10.34, 4.64, 25.57], [-8.46, 3.45, 27.17], [-8.45, 0.74, 28.2], [-10.34, 3.44, 29.13], [-10.34, 0.74, 30.13], [-8.49, 4.82, 31.76], [-8.49, 2.07, 31.76], [-4.69, 3.45, 45.25], [-4.68, 0.73, 42.79], [-3.27, 2.09, 41.7], [-6.09, 2.09, 41.7], [-4.68, 3.44, 40.63], [-4.68, 0.73, 38.44], [-4.68, 3.45, 36.31], [-6.11, 2.1, 35.17], [-3.24, 2.1, 35.17], [-4.68, 0.74, 34.24], [-10.33, 3.45, 45.25], [-10.32, 0.73, 42.79], [-8.91, 2.09, 41.7], [-0.45, 2.09, 41.7], [-10.32, 3.44, 40.63], [-10.32, 0.73, 38.44], [-10.32, 3.45, 36.29], [-0.42, 2.08, 35.15], [-8.93, 2.08, 35.15], [-10.32, 0.74, 34.05], [-7.51, 0.74, 45.25], [-7.5, 3.44, 42.79], [-6.09, 4.8, 41.7], [-8.91, 4.8, 41.7], [-7.5, 0.73, 40.63], [-7.5, 3.44, 38.44], [-7.53, 0.74, 36.3], [-8.93, 4.8, 35.15], [-6.11, 4.79, 35.17], [-7.52, 3.44, 34.16], [-1.86, 0.74, 45.25], [-1.86, 3.44, 42.79], [-0.45, 4.8, 41.7], [-3.27, 4.8, 41.7], [-1.86, 0.73, 40.63], [-1.86, 3.44, 38.44], [-1.82, 0.74, 36.3], [-3.24, 4.79, 35.18], [-0.42, 4.81, 35.15], [-1.83, 3.45, 34.17]], "relaxed_positions_A": [[-6.58, 5.23, 6.59], [-6.59, 2.16, 6.61], [-4.7, 0.98, 8.23], [-4.7, 3.69, 9.22], [-6.58, 0.98, 10.22], [-6.58, 3.69, 11.2], [-4.7, 2.49, 12.81], [-4.7, 4.84, 12.86], [-6.58, 1.06, 16.04], [-6.58, 3.41, 16.1], [-4.7, 2.21, 17.71], [-4.7, 4.92, 18.68], [-6.58, 2.21, 19.69], [-6.58, 4.92, 20.67], [-4.7, 3.72, 22.27], [-4.7, 0.66, 22.33], [-6.58, 2.29, 25.51], [-6.58, 4.64, 25.57], [-4.7, 3.45, 27.17], [-4.7, 0.74, 28.19], [-6.59, 3.44, 29.15], [-6.58, 0.74, 30.19], [-4.7, 4.77, 31.69], [-4.7, 2.12, 31.69], [-2.82, 5.23, 6.59], [-2.83, 2.16, 6.61], [-0.94, 0.98, 8.23], [-0.94, 3.69, 9.22], [-2.82, 0.98, 10.22], [-2.82, 3.69, 11.2], [-0.94, 2.49, 12.81], [-0.94, 4.84, 12.86], [-2.82, 1.06, 16.04], [-2.82, 3.41, 16.1], [-0.94, 2.21, 17.71], [-0.94, 4.92, 18.68], [-2.82, 2.21, 19.69], [-2.82, 4.92, 20.67], [-0.94, 3.72, 22.27], [-0.94, 0.66, 22.33], [-2.82, 2.29, 25.51], [-2.82, 4.64, 25.57], [-0.94, 3.45, 27.17], [-0.96, 0.74, 28.17], [-2.81, 3.44, 29.15], [-2.82, 0.74, 30.19], [-0.89, 4.81, 31.7], [-0.89, 2.09, 31.7], [-10.34, 5.23, 6.59], [-10.35, 2.16, 6.61], [-8.47, 0.98, 8.23], [-8.46, 3.69, 9.22], [-10.34, 0.98, 10.22], [-10.34, 3.69, 11.2], [-8.46, 2.49, 12.81], [-8.46, 4.84, 12.86], [-10.34, 1.06, 16.04], [-10.34, 3.41, 16.1], [-8.46, 2.21, 17.71], [-8.46, 4.92, 18.68], [-10.34, 2.21, 19.69], [-10.34, 4.92, 20.67], [-8.46, 3.72, 22.27], [-8.46, 0.66, 22.33], [-10.34, 2.29, 25.51], [-10.34, 4.64, 25.57], [-8.46, 3.45, 27.17], [-8.44, 0.74, 28.17], [-10.34, 3.44, 29.12], [-10.34, 0.74, 30.12], [-8.51, 4.81, 31.7], [-8.51, 2.09, 31.7], [-4.68, 3.46, 45.33], [-4.68, 0.74, 42.87], [-3.27, 2.1, 41.78], [-6.09, 2.1, 41.78], [-4.68, 3.45, 40.71], [-4.68, 0.74, 38.51], [-4.68, 3.45, 36.38], [-6.11, 2.1, 35.2], [-3.24, 2.1, 35.21], [-4.68, 0.74, 34.22], [-10.32, 3.46, 45.33], [-10.32, 0.74, 42.87], [-8.91, 2.1, 41.78], [-0.45, 2.1, 41.78], [-10.32, 3.45, 40.71], [-10.32, 0.74, 38.51], [-10.32, 3.45, 36.34], [-0.42, 2.09, 35.15], [-8.93, 2.09, 35.15], [-10.32, 0.74, 34.01], [-7.5, 0.75, 45.33], [-7.5, 3.45, 42.87], [-6.09, 4.8, 41.78], [-8.91, 4.8, 41.78], [-7.5, 0.74, 40.71], [-7.5, 3.45, 38.51], [-7.53, 0.74, 36.35], [-8.93, 4.81, 35.15], [-6.11, 4.8, 35.2], [-7.51, 3.45, 34.13], [-1.86, 0.75, 45.33], [-1.86, 3.45, 42.87], [-0.45, 4.8, 41.78], [-3.27, 4.8, 41.78], [-1.86, 0.74, 40.71], [-1.85, 3.45, 38.51], [-1.82, 0.74, 36.36], [-3.24, 4.8, 35.21], [-0.42, 4.81, 35.15], [-1.84, 3.45, 34.13]], "largest_force_eV_per_A": 0.057}, "notes_on_the_results": {"warnings": ["The Fermi level has reached r²SCAN's own conduction band, whose carriers hold it back, so the barriers are less sure. The edges are read just behind the relaxed atoms."]}, "run_times": ["structure search with the learned potential PET-MAD and D3 (112 atoms): 134 s on 16 vCPUs (AMD EPYC).", "r²SCAN+rVV10 potentials and edges of a bulk crystal in our DFT code (8 atoms): 10 s on 16 vCPUs (AMD EPYC).", "HSE06 band edges of a bulk crystal in our DFT code (8 atoms): 9 s on 16 vCPUs (AMD EPYC).", "r²SCAN+rVV10 relaxation of a slab in our DFT code, 2 runs (40 to 112 atoms): 272 to 3,041 s each on 16 vCPUs (AMD EPYC).", "r²SCAN+rVV10 single point of a slab in our DFT code (112 atoms): 1,010 s on 60 vCPUs (Intel Xeon).", "r²SCAN+rVV10 relaxation of a slab in our DFT code (72 atoms): 145 s on 16 vCPUs (AMD EPYC).", "r²SCAN+rVV10 single point of a slab in our DFT code (72 atoms): 103 s on 16 vCPUs (AMD EPYC).", "r²SCAN+rVV10 single point of a slab in our DFT code (40 atoms): 338 s on 16 vCPUs (Intel Xeon)."]}